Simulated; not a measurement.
{"series": "Local modes of Sn_Ge–H_i(-1) across hosts", "what_changes": "the host", "about": "These values are gathered from the members' own records, and the series may have further members that aren't given here. A pair of members is compared in the methods that have both. The methods disagree on it if two put it in opposite orders, each by more than any stated margin, and it's otherwise too close to tell if one is within that margin. Signs are counted likewise. A percentage is null where the mean size is within the margin. Agreement between methods doesn't show that they're right.", "quantities": [{"quantity": "the harmonic wavenumber of the highest local vibrational mode of the defect's light atoms and their neighbours, in cm⁻¹", "methods_and_checks": ["Plane-wave PAW DFT in VASP, by finite displacements, in cells of 64 to 224 sites. Each method relaxes the defect itself, on one fixed lattice. A mode counts as local only outside the host's phonon bands, so a defect with none may still vibrate faster than one whose mode lies in a gap between them. Another method's value is for the mode that is highest in r²SCAN, though it may not be that method's own highest. It's r²SCAN's value times their ratio, which may be from a smaller cell or fewer k-points. A small v is a vacancy. For modes of H, r²SCAN passed a check against 43 measured lines, mostly stretches, in Si, Ge, III–V and II–VI compounds and oxides. Taking the anharmonic fundamental where one is given, it was 3.3% off on average and 12% at worst, and its changes between defects in one host were 15% off, with the right sign in all 61 that were over 3%. Ten of those stretches have only a harmonic value, which was 5% too high on average. With the same anharmonic shifts, HSE06 was about 4% off (mostly too high), PBEsol 6% (mostly too low) and RPBE 3%."], "members": [{"member": "SiGe, ordered as zinc blende (the real alloy is random)", "note": "In r²SCAN it lies 253% above the host's phonon bands. The light atom with the largest share is H (98%), which is nearest to Si at 1.61 Å.", "r²SCAN": 1468.0, "HSE06": 1425.0, "PBEsol": 1322.0, "RPBE": 1383.0}, {"member": "germanium", "note": "In r²SCAN it lies 380% above the host's phonon bands. The light atom with the largest share is H (99%), which is nearest to Ge at 1.66 Å.", "r²SCAN": 1424.0, "HSE06": 1383.0, "PBEsol": 1298.0, "RPBE": 1333.0}], "agreement": {"margin": 10.0, "all methods": {"on_each_member's_sign": {"agree": 2, "disagree": 0}, "on_each_pair's_order": {"agree": 1, "disagree": 0}}, "HSE06 against r²SCAN": {"on_each_member's_sign": {"agree": 2, "disagree": 0}, "on_each_pair's_order": {"agree": 1, "disagree": 0}, "mean_difference": -42.0, "mean_absolute_difference_as_percent_of_the_mean_size": 2.9, "mean_absolute_difference_in_changes_between_members_as_percent_of_their_mean_size": 4.5}, "PBEsol against r²SCAN": {"on_each_member's_sign": {"agree": 2, "disagree": 0}, "on_each_pair's_order": {"agree": 1, "disagree": 0}, "mean_difference": -136.0, "mean_absolute_difference_as_percent_of_the_mean_size": 9.4, "mean_absolute_difference_in_changes_between_members_as_percent_of_their_mean_size": 45.5}, "RPBE against r²SCAN": {"on_each_member's_sign": {"agree": 2, "disagree": 0}, "on_each_pair's_order": {"agree": 1, "disagree": 0}, "mean_difference": -88.0, "mean_absolute_difference_as_percent_of_the_mean_size": 6.1, "mean_absolute_difference_in_changes_between_members_as_percent_of_their_mean_size": 13.6}}}]}